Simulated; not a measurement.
{"formula": "Y3Zn4Ga4", "space_group": "Immm", "property": "plasma frequency and Fermi velocity", "method": {"name": "r²SCAN", "program": "The DFT code and BoltzTraP2 26.3.1", "known_error": "In our tests on 28 metals, its plasma frequencies missed the measured ones by 13% in the median and were mostly too high, most of all in the magnets Fe and FeSn, at 1.7 and 2.6 times the measured."}, "notes": ["BoltzTraP2 interpolated the bands from 1173 irreducible k-points. The sums over the Fermi surface are at 300 K, without spin–orbit coupling. The plasma frequency is Drude's, unscreened. All electrons are taken to have one mean free path λ, which isn't calculated. Correlations that make electrons heavier are left out."], "structure": {"cell": {"a": 4.293, "b": 6.762, "c": 14.267}, "sites": [["Y", "2a", 0, 0, 0], ["Y", "4j", 0.5, 0, 0.3726], ["Zn", "8l", 0, 0.3127, 0.335], ["Ga", "4h", 0, 0.1858, 0.5], ["Ga", "4i", 0, 0, 0.2189]], "relaxed_in": "r²SCAN", "starting_structure": "a guess, made by putting other elements into another crystal's structure, and relaxing or resizing it with learned potentials"}, "values": {"plasma_frequency_eV": 3.18, "rms_fermi_velocity_1e5_m_per_s": 5.81, "resistivity_times_mean_free_path_1e-16_ohm_m2": 31.0, "lowest_plasma_frequency_eV": 2.74, "highest_plasma_frequency_eV": 3.85, "resistivity_times_mean_free_path_along_best_axis_1e-16_ohm_m2": 22.4, "resistivity_times_mean_free_path_along_worst_axis_1e-16_ohm_m2": 43.3}, "ground_state": {"method": "r²SCAN", "program": "dft", "energy_above_hull_meV_per_atom": 0, "magnetic_order": "none"}, "notes_on_the_results": {"notes": ["The plasma frequency is 3.85 eV along a, 2.85 along b and 2.74 along c, with a root mean square of 3.18. On their own k-mesh, these sums have 0.22 states per eV and atom at the Fermi level.", "The resistivity times λ is 22.4 × 10⁻¹⁶ Ω m² along a, 34.5 along b and 43.3 along c, with a harmonic mean of 31.0."]}, "run_times": {"this_property": ["r²SCAN single point with band energies, 7 runs (11 atoms, 240 k-points): from 8 s (bands at 77 k-points) to 32 s (bands at 1,173 k-points) on 16 vCPUs, summing to 2.0 min.", "BoltzTraP2, band interpolation and Boltzmann transport, 4 runs (11 atoms, 5 bands): from 3 s (77 irreducible k-points) to 10 s (1,173 irreducible k-points) on 4 vCPUs (Intel Xeon), summing to 22 s.", "Together these used 34 vCPU-minutes."]}}